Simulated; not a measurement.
{"material": "C2/m As₂Te₃(001) on I4₁/amd TiO₂(112)", "family": "junctions of semiconductors and insulators", "design": {"substrate": "TiO2 I4_1/amd", "film": "As2Te3", "fit": 1}, "method": "One abrupt interface between two stoichiometric slabs in vacuum, at 0 K, with the film strained to the substrate. Indices are on the axes of each space group's standard setting. Each crystal was relaxed beforehand in r²SCAN+rVV10 in VASP. The learned potential PET-MAD ranked its faces and endings, and with D3 chose the arrangement, and but for magnetic metals and some other magnets set the film's thinning and inner displacements and each slab's far face, which DFT holds as they are. r²SCAN+rVV10 in our DFT code (PAW, 480 eV, dipole correction) relaxed up to 6 Å on each side of the interface, and the same atoms of each slab alone, for up to three pairs of endings. The values are those of the pair with the highest work of separation less the cost of its two cuts, which is the potential's less what the bare slabs gain in DFT. Band edges are those of the unstrained bulk crystals in HSE06, plus any spin–orbit shift from r²SCAN in VASP, lined up by the atoms' potentials in each slab's middle, and followed to the interface along any field there.", "check_against_measurements": {"summary": "The valence offsets were compared with published measurements on 103 pairs, whatever face was measured, and the conduction offsets on 40, many of them derived from measured gaps. They were 0.91 and 0.93 eV off (root mean square). Half of the valence offsets were within 0.38 eV, but 19 missed by over 1 eV, and the worst by 3.9 eV. Sorted afterwards, those with a face that is said to be made neutral by a partly filled plane, or with a warning of a field, did no better than predicting no change, and those with a gap of over 6 eV were about 1.2 eV off. The work and the dipole are unchecked. About a fifth of the library was added after this comparison: most of its magnets, ordered alloys and semimetals, every crystal of over 24 atoms, and those with Pr, Nd or a noble gas.", "properties": {"valence offset": {"bar": "missed, with a mean error in a change of 0.92 eV, against a bar of 0.35 and 1.76 for predicting no change", "least_change_taken_as_resolved": "0.95 eV"}, "conduction offset": {"bar": "missed, with a mean error in a change of 0.70 eV, against a bar of 0.35 and 1.42 for predicting no change", "least_change_taken_as_resolved": "0.95 eV"}}}, "known_limit": "Our DFT code often warns that a k-mesh, which is shifted off Γ, lacks the crystal's symmetry. For 107 bulk crystals with that warning, the HSE06 gaps were within 0.1 eV of VASP's. Its effect on the slabs is untested.", "warnings": ["Spin–orbit coupling may close or invert As₂Te₃'s gap, which these edges don't allow for, so they may be out by a few tenths of an eV.", "Nothing tests how far the two crystals would react in time, or whether this interface could be grown. Other faces, endings or oxygen contents can give very different values."], "caution": "Some of these results are doubtful; see the notes after them.", "substrate": {"formula": "TiO2", "space_group": "I4_1/amd", "lattice_lengths_A": [3.785, 3.785, 9.516], "face": "(112)", "cells_in_the_ending": 1, "outer_planes_before_relaxing": "O₂, Ti₂ at 1.0 Å, O₂ at 1.9 Å, O₂ at 2.3 Å", "on_the_relaxed_bare_face": "each element's outermost atom lies at a depth of 0.0 Å for O and 1.0 Å for Ti", "hse06_gap_eV": 3.59, "r2scan_rvv10_gap_without_spin_orbit_coupling_eV": 2.48, "spin_orbit_coupling_included": false, "bare_ionisation_energy_eV": 8.76, "bare_electron_affinity_eV": 5.17}, "film": {"formula": "As2Te3", "space_group": "C2/m", "lattice_lengths_A": [14.653, 4.022, 10.022], "face": "(001)", "cells_in_the_ending": 1, "outer_planes_before_relaxing": "As, Te at 1.0 Å, Te at 1.5 Å, As at 3.0 Å", "on_the_relaxed_bare_face": "each element's outermost atom lies at a depth of 0.0 Å for As and 0.8 Å for Te", "note": "The lattice lengths are the unstrained crystal's, and the bare levels the strained film's.", "hse06_gap_eV": 0.67, "r2scan_rvv10_gap_without_spin_orbit_coupling_eV": 0.57, "spin_orbit_coupling_included": true, "bare_ionisation_energy_eV": 4.87, "bare_electron_affinity_eV": 4.21}, "fit": "3 cells of As₂Te₃(001) on 3 of TiO₂(112), with [110] along [3-1-1], in 87.7 Å² and 234 atoms; the film is strained by +1.6% and −2.3% in the plane and +0.7% along its normal", "values": {"valence_offset_eV": 3.27, "conduction_offset_eV": 0.34, "work_of_separation_J_per_m2": 0.24, "shortest_distance_across_A": 2.89, "interface_dipole_eV": -0.62, "alignment": "staggered (type II), with the lower conduction edge in TiO₂ and the higher valence edge in As₂Te₃"}, "standard_errors": {"valence_offset_eV": 0.2, "conduction_offset_eV": 0.2, "interface_dipole_eV": 0.2}, "definitions": {"valence_offset_eV": "The film's valence edge less the substrate's.", "conduction_offset_eV": "The film's conduction edge less the substrate's.", "work_of_separation_J_per_m2": "The energy to part the interface into two relaxed slabs, with the film still strained.", "shortest_distance_across_A": "The shortest distance between an atom of the substrate and one of the film.", "interface_dipole_eV": "How far joining raises the film's levels against the substrate's, from where a common vacuum level puts them.", "standard_errors": "Rough allowances for tied endings, a field in a slab, charge in r²SCAN's bands or a semimetal's gap on the k-mesh. They aren't statistical, and leave out the method's own error."}, "search": ["the learned potential PET-MAD, with D3's dispersion, relaxed 32 placings, and has a work of separation of 0.32 J/m² for this one", "TiO₂ ends, before relaxing and in one cell of its face, in O₂, Ti₂ at 1.0 Å, O₂ at 1.9 Å, O₂ at 2.3 Å", "As₂Te₃ ends, before relaxing and in one cell of its face, in As, Te at 1.0 Å, Te at 1.5 Å, As at 3.0 Å"], "other_endings": [], "bonding": "shortest distance across 2.89 Å (As–O, the film's atom first); contacts within 1.17 times their covalent radii and 0.7 Å of both atoms' shortest: none", "structure": {"cell_A": [[5.353, 5.459, 0.0], [-10.706, 5.459, 0.0], [0.0, 0.0, 64.0]], "symbols": "O O Ti Ti O O O O Ti Ti O O O O Ti Ti O O O O Ti Ti O O O O Ti Ti O O O O Ti Ti O O O O Ti Ti O O O O Ti Ti O O O O Ti Ti O O O O Ti Ti O O O O Ti Ti O O O O Ti Ti O O O O Ti Ti O O O O Ti Ti O O O O Ti Ti O O O O Ti Ti O O O O Ti Ti O O O O Ti Ti O O O O Ti Ti O O O O Ti Ti O O O O Ti Ti O O O O Ti Ti O O O O Ti Ti O O O O Ti Ti O O As Te Te As Te Te As Te Te As As Te Te As Te Te As Te Te As As Te Te As Te Te As Te Te As As Te Te As Te Te As Te Te As As Te Te As Te Te As Te Te As As Te Te As Te Te As Te Te As As Te Te As Te Te As Te Te As As Te Te As Te Te As Te Te As As Te Te As Te Te As Te Te As", "substrate_atoms": 144, "positions_from_the_learned_potential_A": [[-6.62, 4.95, 7.5], [-0.08, 7.68, 7.5], [-1.13, 6.46, 8.49], [-5.57, 3.73, 8.49], [-5.29, 5.61, 9.48], [-1.41, 8.34, 9.48], [-4.02, 8.97, 9.74], [-2.67, 6.24, 9.74], [-9.29, 5.18, 10.77], [-2.76, 7.91, 10.77], [-8.02, 4.19, 11.74], [-4.03, 6.92, 11.73], [-1.36, 7.58, 12.12], [-5.33, 4.85, 12.12], [-6.69, 3.83, 13.08], [-0.0, 6.56, 13.08], [-5.35, 2.83, 14.05], [-1.34, 5.56, 14.05], [-4.01, 6.25, 14.44], [-2.68, 8.98, 14.44], [-4.01, 7.98, 15.41], [-8.03, 5.25, 15.41], [-2.68, 6.98, 16.39], [-4.01, 9.71, 16.39], [-6.69, 4.94, 16.77], [0.0, 7.67, 16.77], [-1.34, 6.67, 17.75], [-5.35, 3.94, 17.75], [0.0, 5.67, 18.72], [-1.34, 8.4, 18.72], [-4.01, 9.08, 19.11], [-2.68, 6.35, 19.11], [-9.37, 5.35, 20.08], [-2.68, 8.08, 20.08], [-7.99, 4.34, 21.05], [-4.04, 7.07, 21.06], [-1.36, 7.72, 21.45], [-5.33, 4.98, 21.45], [-6.62, 4.0, 22.4], [-0.07, 6.74, 22.39], [-5.38, 2.92, 23.48], [-1.3, 5.65, 23.45], [-4.05, 6.3, 23.7], [-2.66, 9.05, 23.65], [-3.81, 8.18, 24.66], [-8.25, 5.46, 24.66], [-2.68, 7.0, 25.66], [-3.95, 9.7, 25.65], [4.09, 4.95, 7.5], [-5.43, 7.68, 7.5], [-6.48, 6.46, 8.49], [-5.57, 9.19, 8.49], [0.07, 0.15, 9.48], [-6.76, 8.34, 9.48], [1.33, 3.52, 9.74], [-8.03, 6.24, 9.74], [1.42, 5.18, 10.77], [-8.11, 7.91, 10.77], [2.69, 4.19, 11.74], [1.33, 1.46, 11.73], [-6.72, 7.58, 12.12], [-5.33, 10.31, 12.12], [-6.69, 9.29, 13.08], [-5.35, 6.56, 13.08], [-5.35, 8.29, 14.05], [-6.69, 5.56, 14.05], [-9.37, 6.25, 14.44], [2.68, 3.52, 14.44], [1.34, 2.52, 15.41], [2.68, 5.25, 15.41], [-8.03, 6.98, 16.39], [1.34, 4.25, 16.39], [4.01, 4.94, 16.77], [-5.35, 7.67, 16.77], [-6.69, 6.67, 17.75], [-5.35, 9.4, 17.75], [-5.35, 5.67, 18.72], [-6.69, 8.4, 18.72], [1.34, 3.62, 19.11], [-8.03, 6.35, 19.11], [1.34, 5.35, 20.08], [-8.03, 8.08, 20.08], [2.7, 4.33, 21.06], [1.29, 1.61, 21.04], [-6.72, 7.7, 21.46], [-5.34, 10.43, 21.44], [-6.62, 9.45, 22.39], [-5.42, 6.73, 22.4], [-5.36, 8.38, 23.45], [-6.67, 5.65, 23.48], [-9.4, 6.32, 23.63], [2.74, 3.57, 23.7], [1.5, 2.73, 24.64], [2.47, 5.47, 24.66], [-8.21, 6.96, 25.7], [1.34, 4.27, 25.63], [-1.26, 4.95, 7.5], [-0.08, 2.22, 7.5], [-1.13, 1.0, 8.49], [-0.22, 3.73, 8.49], [0.07, 5.61, 9.48], [-1.41, 2.88, 9.48], [-4.02, 3.52, 9.74], [2.68, 6.24, 9.74], [-3.93, 5.18, 10.77], [-2.76, 2.45, 10.77], [-2.67, 4.19, 11.74], [1.33, 6.92, 11.73], [-1.36, 2.12, 12.12], [0.02, 4.85, 12.12], [-1.34, 3.83, 13.08], [-0.0, 1.1, 13.08], [-0.0, 2.83, 14.05], [4.01, 5.56, 14.05], [1.34, 6.25, 14.44], [-2.68, 3.52, 14.44], [-4.01, 2.52, 15.41], [-2.68, 5.25, 15.41], [-2.68, 1.52, 16.39], [-4.01, 4.25, 16.39], [-1.34, 4.94, 16.77], [-0.0, 2.21, 16.77], [-1.34, 1.21, 17.75], [0.0, 3.94, 17.75], [-0.0, 0.21, 18.72], [-1.34, 2.94, 18.72], [-4.01, 3.62, 19.11], [2.68, 6.35, 19.11], [-4.01, 5.35, 20.08], [-2.68, 2.62, 20.08], [-2.65, 4.34, 21.05], [1.3, 7.07, 21.04], [-1.37, 2.25, 21.44], [0.02, 4.99, 21.44], [-1.27, 4.01, 22.39], [-0.09, 1.26, 22.37], [-0.03, 2.92, 23.44], [4.03, 5.65, 23.45], [1.33, 6.33, 23.63], [-2.64, 3.59, 23.68], [-3.82, 2.75, 24.7], [-2.84, 5.46, 24.68], [-2.79, 1.5, 25.69], [-3.88, 4.26, 25.71], [2.23, 2.7, 56.5], [-2.46, 2.34, 55.63], [0.94, 4.56, 55.06], [-0.34, 2.17, 53.67], [3.84, 5.43, 52.55], [-1.65, 3.97, 51.91], [-2.84, 1.76, 50.79], [1.25, 4.92, 49.32], [-0.65, 1.66, 48.86], [3.54, 4.98, 47.82], [-1.75, 3.76, 46.55], [-2.9, 1.62, 45.53], [0.54, 3.81, 45.04], [-0.73, 1.51, 43.58], [3.44, 4.74, 42.48], [-2.04, 3.28, 41.84], [2.12, 6.51, 40.74], [0.85, 4.22, 39.27], [-1.04, 0.95, 38.8], [3.15, 4.28, 37.77], [-2.14, 3.06, 36.5], [2.06, 6.37, 35.48], [0.15, 3.1, 34.99], [-1.12, 0.81, 33.53], [3.02, 4.08, 32.43], [-2.46, 2.62, 31.78], [1.72, 5.88, 30.63], [0.48, 3.49, 29.17], [3.92, 5.71, 28.77], [2.85, 3.52, 27.89], [-4.91, 6.34, 56.5], [-9.6, 5.98, 55.63], [-6.2, 8.2, 55.06], [-7.47, 5.81, 53.67], [-3.29, 9.07, 52.55], [1.92, 2.15, 51.91], [-9.98, 5.4, 50.79], [-5.89, 8.56, 49.32], [-7.79, 5.3, 48.86], [-3.6, 8.62, 47.82], [1.82, 1.94, 46.55], [-10.04, 5.25, 45.53], [-6.6, 7.45, 45.04], [-7.86, 5.15, 43.58], [-3.7, 8.38, 42.48], [-9.18, 6.92, 41.84], [-5.02, 10.15, 40.74], [-6.28, 7.86, 39.27], [-8.18, 4.59, 38.8], [-3.99, 7.92, 37.77], [-9.28, 6.7, 36.5], [-5.08, 10.01, 35.48], [-6.99, 6.74, 34.99], [-8.26, 4.45, 33.53], [-4.07, 7.68, 32.44], [-9.58, 6.26, 31.82], [-5.4, 9.51, 30.71], [-6.66, 7.14, 29.43], [-3.27, 9.33, 28.77], [-4.48, 7.21, 27.87], [-1.34, 4.52, 56.5], [-6.03, 4.16, 55.63], [-2.63, 6.38, 55.06], [-3.9, 3.99, 53.67], [0.27, 7.25, 52.55], [-5.22, 5.79, 51.91], [-6.41, 3.58, 50.79], [-2.32, 6.74, 49.32], [-4.22, 3.48, 48.86], [-0.03, 6.8, 47.82], [-5.32, 5.58, 46.55], [-6.47, 3.43, 45.53], [-3.03, 5.63, 45.04], [-4.3, 3.33, 43.58], [-0.13, 6.56, 42.48], [-5.61, 5.1, 41.84], [-1.45, 8.33, 40.74], [-2.71, 6.04, 39.27], [-4.61, 2.77, 38.8], [-0.42, 6.1, 37.77], [-5.71, 4.88, 36.5], [-1.51, 8.19, 35.48], [-3.42, 4.92, 34.99], [-4.69, 2.63, 33.53], [-0.5, 5.86, 32.43], [-6.01, 4.39, 31.78], [-1.85, 7.67, 30.62], [-3.12, 5.3, 29.15], [0.27, 7.51, 28.61], [-0.84, 5.33, 27.72]], "relaxed_positions_A": [[-6.62, 4.95, 7.5], [-0.08, 7.68, 7.5], [-1.13, 6.46, 8.49], [-5.57, 3.73, 8.49], [-5.29, 5.61, 9.48], [-1.41, 8.34, 9.48], [-4.02, 8.97, 9.74], [-2.67, 6.24, 9.74], [-9.29, 5.18, 10.77], [-2.76, 7.91, 10.77], [-8.02, 4.19, 11.74], [-4.03, 6.92, 11.73], [-1.36, 7.58, 12.12], [-5.33, 4.85, 12.12], [-6.69, 3.83, 13.08], [0.0, 6.56, 13.08], [-5.35, 2.83, 14.05], [-1.34, 5.56, 14.05], [-4.01, 6.25, 14.44], [-2.68, 8.98, 14.44], [-4.01, 7.98, 15.41], [-8.03, 5.25, 15.41], [-2.68, 6.98, 16.39], [-4.01, 9.71, 16.39], [-6.69, 4.94, 16.77], [0.0, 7.67, 16.77], [-1.34, 6.67, 17.75], [-5.35, 3.94, 17.75], [0.0, 5.67, 18.72], [-1.34, 8.4, 18.72], [-4.01, 9.08, 19.11], [-2.68, 6.35, 19.11], [-9.37, 5.35, 20.08], [-2.68, 8.08, 20.08], [-8.0, 4.35, 21.05], [-4.03, 7.07, 21.06], [-1.34, 7.74, 21.44], [-5.34, 5.0, 21.44], [-6.63, 4.02, 22.41], [-0.06, 6.76, 22.4], [-5.38, 2.94, 23.47], [-1.3, 5.67, 23.44], [-4.04, 6.31, 23.7], [-2.66, 9.06, 23.65], [-3.81, 8.2, 24.68], [-8.25, 5.48, 24.68], [-2.67, 7.03, 25.64], [-3.96, 9.73, 25.65], [4.09, 4.95, 7.5], [-5.43, 7.68, 7.5], [-6.48, 6.46, 8.49], [-5.57, 9.19, 8.49], [0.07, 0.15, 9.48], [-6.76, 8.34, 9.48], [1.33, 3.52, 9.74], [-8.03, 6.24, 9.74], [1.42, 5.18, 10.77], [-8.11, 7.91, 10.77], [2.69, 4.19, 11.74], [1.33, 1.46, 11.73], [-6.72, 7.58, 12.12], [-5.33, 10.31, 12.12], [-6.69, 9.29, 13.08], [-5.35, 6.56, 13.08], [-5.35, 8.29, 14.05], [-6.69, 5.56, 14.05], [-9.37, 6.25, 14.44], [2.68, 3.52, 14.44], [1.34, 2.52, 15.41], [2.68, 5.25, 15.41], [-8.03, 6.98, 16.39], [1.34, 4.25, 16.39], [4.01, 4.94, 16.77], [-5.35, 7.67, 16.77], [-6.69, 6.67, 17.75], [-5.35, 9.4, 17.75], [-5.35, 5.67, 18.72], [-6.69, 8.4, 18.72], [1.34, 3.62, 19.11], [-8.03, 6.35, 19.11], [1.34, 5.35, 20.08], [-8.03, 8.08, 20.08], [2.7, 4.34, 21.06], [1.3, 1.61, 21.04], [-6.7, 7.72, 21.44], [-5.35, 10.45, 21.43], [-6.63, 9.47, 22.4], [-5.41, 6.74, 22.41], [-5.37, 8.39, 23.45], [-6.67, 5.67, 23.47], [-9.39, 6.32, 23.63], [2.72, 3.58, 23.69], [1.5, 2.75, 24.65], [2.47, 5.49, 24.67], [-8.2, 6.99, 25.69], [1.34, 4.29, 25.61], [-1.26, 4.95, 7.5], [-0.08, 2.22, 7.5], [-1.13, 1.0, 8.49], [-0.22, 3.73, 8.49], [0.07, 5.61, 9.48], [-1.41, 2.88, 9.48], [-4.02, 3.52, 9.74], [2.68, 6.24, 9.74], [-3.93, 5.18, 10.77], [-2.76, 2.45, 10.77], [-2.67, 4.19, 11.74], [1.33, 6.92, 11.73], [-1.36, 2.12, 12.12], [0.02, 4.85, 12.12], [-1.34, 3.83, 13.08], [0.0, 1.1, 13.08], [0.0, 2.83, 14.05], [4.01, 5.56, 14.05], [1.34, 6.25, 14.44], [-2.68, 3.52, 14.44], [-4.01, 2.52, 15.41], [-2.68, 5.25, 15.41], [-2.68, 1.52, 16.39], [-4.01, 4.25, 16.39], [-1.34, 4.94, 16.77], [0.0, 2.21, 16.77], [-1.34, 1.21, 17.75], [0.0, 3.94, 17.75], [0.0, 0.21, 18.72], [-1.34, 2.94, 18.72], [-4.01, 3.62, 19.11], [2.68, 6.35, 19.11], [-4.01, 5.35, 20.08], [-2.68, 2.62, 20.08], [-2.65, 4.35, 21.05], [1.31, 7.08, 21.04], [-1.36, 2.27, 21.43], [0.01, 5.0, 21.43], [-1.28, 4.03, 22.39], [-0.08, 1.28, 22.38], [-0.04, 2.93, 23.44], [4.04, 5.66, 23.45], [1.33, 6.34, 23.64], [-2.65, 3.59, 23.67], [-3.82, 2.77, 24.71], [-2.82, 5.48, 24.7], [-2.78, 1.53, 25.67], [-3.87, 4.29, 25.7], [2.2, 2.65, 56.51], [-2.49, 2.3, 55.64], [0.91, 4.52, 55.07], [-0.36, 2.12, 53.67], [3.82, 5.38, 52.56], [-1.67, 3.93, 51.92], [-2.86, 1.71, 50.8], [1.23, 4.88, 49.33], [-0.67, 1.61, 48.86], [3.52, 4.94, 47.83], [-1.77, 3.71, 46.56], [-2.92, 1.57, 45.54], [0.52, 3.76, 45.05], [-0.75, 1.47, 43.59], [3.42, 4.7, 42.49], [-2.06, 3.23, 41.85], [2.1, 6.47, 40.75], [0.83, 4.17, 39.28], [-1.07, 0.91, 38.81], [3.13, 4.24, 37.77], [-2.17, 3.01, 36.5], [2.03, 6.33, 35.48], [0.13, 3.06, 35.0], [-1.14, 0.76, 33.53], [3.03, 4.04, 32.38], [-2.47, 2.6, 31.83], [1.73, 5.88, 30.64], [0.5, 3.5, 29.24], [3.95, 5.73, 28.77], [2.87, 3.52, 27.94], [-4.93, 6.29, 56.51], [-9.62, 5.94, 55.64], [-6.22, 8.16, 55.07], [-7.49, 5.76, 53.67], [-3.32, 9.02, 52.56], [1.9, 2.11, 51.92], [-10.0, 5.35, 50.8], [-5.91, 8.52, 49.33], [-7.81, 5.25, 48.86], [-3.62, 8.58, 47.83], [1.8, 1.89, 46.56], [-10.06, 5.21, 45.54], [-6.62, 7.4, 45.05], [-7.89, 5.11, 43.59], [-3.72, 8.34, 42.49], [-9.2, 6.87, 41.85], [-5.04, 10.11, 40.75], [-6.3, 7.81, 39.28], [-8.2, 4.55, 38.81], [-4.01, 7.87, 37.77], [-9.3, 6.65, 36.5], [-5.1, 9.96, 35.48], [-7.01, 6.7, 35.0], [-8.28, 4.4, 33.53], [-4.07, 7.65, 32.39], [-9.58, 6.26, 31.86], [-5.38, 9.54, 30.7], [-6.64, 7.15, 29.5], [-3.25, 9.35, 28.78], [-4.49, 7.21, 27.92], [-1.36, 4.47, 56.51], [-6.05, 4.12, 55.64], [-2.65, 6.34, 55.07], [-3.93, 3.94, 53.67], [0.25, 7.2, 52.56], [-5.24, 5.74, 51.92], [-6.43, 3.53, 50.8], [-2.34, 6.7, 49.33], [-4.24, 3.43, 48.86], [-0.05, 6.76, 47.83], [-5.34, 5.53, 46.56], [-6.49, 3.39, 45.54], [-3.05, 5.58, 45.05], [-4.32, 3.29, 43.59], [-0.15, 6.52, 42.49], [-5.63, 5.05, 41.85], [-1.47, 8.29, 40.75], [-2.74, 5.99, 39.28], [-4.63, 2.73, 38.81], [-0.44, 6.06, 37.77], [-5.73, 4.83, 36.5], [-1.53, 8.14, 35.48], [-3.44, 4.88, 35.0], [-4.71, 2.58, 33.53], [-0.49, 5.82, 32.37], [-6.03, 4.38, 31.82], [-1.85, 7.69, 30.63], [-3.11, 5.31, 29.24], [0.29, 7.51, 28.6], [-0.84, 5.33, 27.76]], "largest_force_eV_per_A": 0.016}, "notes_on_the_results": {"warnings": ["The slab of TiO₂ carries a field, by which its levels are put 0.12 eV lower at the interface than in its middle. The values are less sure for that.", "In r²SCAN's narrower gaps the two crystals' bands overlap, so charge that passes between them may make the offsets too small."]}, "run_times": ["structure search with the learned potential PET-MAD and D3 (234 atoms): 639 s on 16 vCPUs (AMD EPYC).", "r²SCAN+rVV10 potentials and edges of a bulk crystal in our DFT code, 2 runs (6 to 10 atoms): 6 to 7 s each on 16 vCPUs (AMD EPYC, Intel Xeon).", "HSE06 band edges of a bulk crystal in our DFT code, 2 runs (6 to 10 atoms): 8 to 19 s each on 16 vCPUs (AMD EPYC).", "r²SCAN+rVV10 relaxation of a slab in our DFT code, 3 runs (90 to 234 atoms): 105 to 997 s each on 16 vCPUs (AMD EPYC, Intel Xeon).", "r²SCAN+rVV10 single point of a slab in our DFT code, 3 runs (90 to 234 atoms): 95 to 502 s each on 16 vCPUs (AMD EPYC, Intel Xeon)."]}